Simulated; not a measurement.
{"reaction": "TaBr5 + GeH2 → Ta(GeH2Br)Br4", "what": "Insertion in the gas: GeH2 inserts into the Ta–Br bond.", "about": "One reaction of two uncharged molecules in the gas. The first is a precursor for atomic layer or chemical vapour deposition, a fragment of one or the product of its earlier exchanges, and the other a co-reactant, etchant, by-product or radical that it may meet. Such reactions run where doses overlap, and are only analogues of those on a surface. The reaction was listed by rule, so the same pair may react faster in another way, and its molecules may never have been made. Each is taken as a monomer, though some, such as BH3 and many of Al's, dimerise. Formulas show which atoms are joined, and no multiple bonds.", "method": {"program": "PySCF 2.15.1, in Gaussian basis sets with density fitting. Elements beyond Kr have scalar-relativistic core potentials, and lighter ones no relativity.", "search": "The learned potential OrbMol-v2 searched each molecule's shapes, conformers and spins. It sought the path from random guesses with the bonds half made, and by drawing the free molecules together, and followed each saddle down on both sides. Isomers of one complex are taken to interconvert freely.", "structures": "The lowest few forms of each molecule and the lowest path's saddles were relaxed in ωB97X-D3(BJ), in def2-TZVP with def2-SVP on C and H. So were that path's intermediates, and the reactants' complex and the deepest one where the potential binds them by over 34 kJ/mol, in one whole spin. That functional also gave the harmonic vibrations (by finite differences), the dipoles, the Mayer bond orders and the Hirshfeld charges, whose free atoms are spherical, spin-restricted Hartree–Fock ones.", "energies": "Single points on those structures in def2-TZVPD, with no counterpoise correction. ωB97M-V is the main method, and each molecule has the spin that is lowest in it. Open shells are unrestricted, and so is a singlet saddle, pair's complex or molecule with a partly filled d shell, where ωB97X-D3(BJ) finds that lower. Those states were tested for stability only in that functional, from which the others start. The d⁰ molecules of Cr, Ru and Os were tested too, unless a doubt says otherwise, but are taken as open shells only where all four functionals prefer that by 8 kJ/mol or more, since exact exchange favours it. Other singlet molecules are restricted and untested. r²SCAN has no exact exchange, and usually puts barriers too low. Spin–orbit coupling is left out, but for the levels of free O, OH and halogen atoms, which are from separate first-order PBE0 runs in our DFT code.", "CCSD(T)": "On restricted Hartree–Fock orbitals with a frozen core, in def2-TZVPP, plus MP2's change on going to def2-QZVPP. It isn't extrapolated to a complete basis. Transition metals' outer s and p shells, and the d shells of Ga to Br and In to I, are correlated in these valence bases with no counterpoise correction, which overbinds their saddles and complexes (by up to 26 kJ/mol, or 39%, in a few tests in MP2).", "thermal_terms": "Ideal gases at 1 bar, of rigid rotors with unscaled harmonic vibrations, each in one conformer. The entropy of modes under about 100 cm⁻¹ is damped by Grimme's formula. All the methods share these terms.", "rates": "Transition-state theory from the free reactants over each saddle, with Eckart's tunnelling. That is in series with their meeting, as hard spheres 5 Å across, and with the products' parting, by detailed balance with such a meeting (or for a single product, with its falling apart at kT/h). They're forward rates, in the limit of high pressure, with any complex in a steady state. An error of 10 kJ/mol changes one eightfold at 300 °C. The shared entropies' error can be tenfold too, and isn't in the spread."}, "known_errors": ["Against measurements on small molecules, ωB97M-V missed three of our five marks. Its reaction enthalpies are off by 7 kJ/mol on average (8%) in 27 cases with no transition metal, which passed, and by 20 (24%) in 14 with one, which missed. Its 16 rates of abstraction are off threefold on average, which passed. Its 12 other rates are off twentyfold, and their changes between like cases by 106%, which missed. The worst are its only two of transition metals: Ti(NMe2)4 with NH3 is ten million times too slow, for no known reason, and Fe(CO)4 with H2, which changes spin, 20,000 times too fast. Its 20 activation energies are off by 7 kJ/mol (42%), which missed. In that order CCSD(T), which lacks that Ti case, is off by 6%, 16%, elevenfold, eightfold and 21%. Four more cases have no calculated rate. Nearly all the rates are of silanes and germanes, and none is of Mo, W, Ru, Rh or Ir, nor of an exchange between centres, a silylation, an addition to an oxo or a transfer of O.", "In 47 random cases with a rate, most of them small, a separate search from other random starts gave one over ten times higher in 1 (2%), by 300,000 times, and over ten times lower in 2.", "DFT refines only the potential's lowest saddle for a stage, unless that fails. "], "molecules": {"TaBr5": {"spin": "singlet", "reacting_bonds": ["Ta–Br 2.46 Å, order 1.15"], "charges_e": ["Ta +0.48"], "dipole_D": 0.01, "symmetry_number": 6}, "GeH2": {"spin": "singlet", "dipole_D": 0.05, "symmetry_number": 2}, "Ta(GeH2Br)Br4": {"spin": "singlet", "reacting_bonds": ["Ta–Ge 2.61 Å, order 0.85", "Ge–Br 2.40 Å, order 0.75"], "charges_e": ["Ta +0.37", "Ge +0.18"], "dipole_D": 1.98, "symmetry_number": 1}}, "the_parted_bond_in_the_product": "Ta–Br 2.79 Å, order 0.49", "reaction_enthalpy_at_298_K_kJ_mol": {"ωB97M-V": -161.3, "PW6B95-D3(BJ)": -167.6, "PBE0-D3(BJ)": -174.3, "r²SCAN-D4": -166.9, "CCSD(T)": -172.0, "range": "13.0 kJ/mol, 8% of their mean size", "signs": "agree"}, "of_which_zero_point_kJ_mol": 14.6, "reaction_entropy_at_298_K_J_mol_K": -159.3, "ωB97M-V_reaction_free_energy_at_1_bar_kJ_mol": {"100 °C": -101.4, "200 °C": -85.0, "300 °C": -68.6, "400 °C": -52.4}, "paths": [{"whole_spin": "singlet", "tries": 64, "path": "The lowest found. A lower one may exist.", "stages": [{"no_barrier": "On the potential the free reactants can fall together into the product with no barrier. ωB97X-D3(BJ) single points at 18 places on that approach, from +2 to -218 kJ/mol over those molecules in their lowest spins, show none over 4 kJ/mol, though one between two of them wouldn't show, and that functional and basis tend to bind more than ωB97M-V does."}], "lowest_complexes_found": [{"what": "the reactants' complex", "enthalpy_over_the_free_reactants_at_298_K_kJ_mol": {"ωB97M-V": -115.5, "PW6B95-D3(BJ)": -127.4, "PBE0-D3(BJ)": -126.7, "r²SCAN-D4": -122.2, "range": "11.9 kJ/mol, 10% of their mean size", "signs": "agree"}, "entropy_at_298_K_J_mol_K": -152.7, "parting": ["Ta–Br 2.63 Å, order 0.68"], "forming": ["Ta–Ge 3.23 Å, order 0.23", "Ge–Br 2.52 Å, order 0.58"], "other_bonds_between_the_two": ["Ta–H 1.93 Å, order 0.43"], "charge_on_the_first_reactants_atoms_e": 0.01}]}], "rates": {"no_saddle": "The methods enter only by the reaction's free energy, so their agreement says nothing of the rate's error.", "°C": [100, 200, 300, 400], "log10_rate_constant_cm3_per_molecule_and_s": {"hard spheres": [-9.6, -9.5, -9.5, -9.4]}, "ωB97M-V_log10_chance_per_collision": [0.0, 0.0, 0.0, 0.0], "ωB97M-V_limited_at_300_°C_by": "the reactants' meeting, so this is only a ceiling, and the need to line up can make the real rate far lower"}, "doubts": ["A single product has to lose its energy in collisions, so at a reactor's low pressure the rate can be far lower, or the product may fall apart in another way."], "notes_on_the_results": {"doubts": ["In the product the parted bond is only 0.33 Å longer than it was, so some of it remains, as a bridge or as in a σ complex."]}, "run_times": ["search over shapes, conformers and spins, with the learned potential OrbMol-v2, 3 runs (3 to 9 atoms): 9 to 36 s each on 4 vCPUs (AMD EPYC, Intel Xeon).", "ωB97X-D3(BJ) relaxations and vibrations, and single points in four functionals, in PySCF (6 atoms): 1,615 s on 8 vCPUs (AMD EPYC).", "ωB97X-D3(BJ) relaxations and vibrations, and single points in four functionals, in PySCF (3 atoms): 19 s on 4 vCPUs (AMD EPYC).", "ωB97X-D3(BJ) relaxations and vibrations, and single points in four functionals, in PySCF (9 atoms): 3,399 s on 16 vCPUs (AMD EPYC).", "search for a reaction's path, with the learned potential OrbMol-v2 (9 atoms): 198 s on 16 vCPUs (AMD EPYC).", "ωB97X-D3(BJ) single points along a path, in PySCF (9 atoms): 781 s on 16 vCPUs (AMD EPYC).", "ωB97X-D3(BJ) relaxation of a complex, its vibrations, and single points in four functionals, in PySCF (9 atoms): 2,239 s on 16 vCPUs (AMD EPYC).", "CCSD(T) in a triple-zeta basis, and MP2 in that and a quadruple-zeta one, in PySCF, 2 runs (6 to 9 atoms): 2,667 to 7,869 s each on 32 vCPUs (AMD EPYC).", "CCSD(T) in a triple-zeta basis, and MP2 in that and a quadruple-zeta one, in PySCF (3 atoms): 7 s on 4 vCPUs (AMD EPYC)."]}